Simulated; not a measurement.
{"material": "Pnma HfSi(001) on Cmce BaB₂Se₆(001)", "family": "metals on semiconductors and insulators", "design": {"substrate": "BaB2Se6", "film": "HfSi", "fit": 1}, "method": "One abrupt interface between two stoichiometric slabs in vacuum, at 0 K, with the film strained to the substrate. Indices are on the axes of each space group's standard setting. Each crystal was relaxed beforehand in r²SCAN+rVV10 in VASP. The learned potential PET-MAD ranked its faces and endings, and with D3 chose the arrangement, and but for magnetic metals and some other magnets set the film's thinning and inner displacements and each slab's far face, which DFT holds as they are. r²SCAN+rVV10 in our DFT code (PAW, 480 eV, dipole correction) relaxed up to 6 Å on each side of the interface, and the same atoms of each slab alone, for up to three pairs of endings. The values are those of the pair with the highest work of separation less the cost of its two cuts, which is the potential's less what the bare slabs gain in DFT. Band edges are those of the unstrained bulk crystals in HSE06, plus any spin–orbit shift from r²SCAN in VASP, lined up by the atoms' potentials in each slab's middle, and followed to the interface along any field there.", "check_against_measurements": {"summary": "The barriers were compared with published measurements on 249 pairs, whatever face was measured and with a pair's two barriers related by its measured gap, and were 0.45 eV off for electrons and 0.53 for holes (root mean square), with the largest misses on wide gaps. Their differences between two substrates under one metal beat predicting none, though for electrons only narrowly without the gaps of over 5 eV, but those between two metals on one substrate didn't: they were 0.44 eV off against 0.38, though 70% of those measured at 0.2 eV or more had the right sign. The works were compared with those of 62 pairs, mostly from liquid drops on ceramics or glass and then raised by 28% (the median by which the solid metals' calculated surface energies exceed their liquids' measured surface tensions), and were 0.76 J/m² too high on average, most of all on nitrides, SiC and diamond, and their differences were worse than predicting none (1.04 against 0.54 J/m²). The dipole is unchecked. Where two metals' barriers were calculated to differ by 0.65 eV or more, the measured difference was typically a third of that, so a ranking of metals is the calculation's, and may not hold in real contacts. The 25 electron barriers that were calculated at 0.6 eV or less, with 1.5 eV or more for holes, were 0.5 eV too low on average. About a fifth of the library was added after this comparison: most of its magnets, ordered alloys and semimetals, every crystal of over 24 atoms, and those with Pr, Nd or a noble gas. Eleven electron barriers with those metals, seven of them Cr's, were then 0.77 eV off, or 0.43 without Cr on BN, which was 2.2 eV too low. Three more were stopped unfinished.", "properties": {"electron barrier": {"bar": "missed, with an error in a change of substrate of 0.63 eV, against a bar of 0.40 and 1.31 for predicting no change", "least_change_taken_as_resolved": "0.65 eV"}, "hole barrier": {"bar": "missed, with an error in a change of substrate of 0.80 eV, against a bar of 0.40 and 1.71 for predicting no change", "least_change_taken_as_resolved": "0.8 eV"}}, "failed": {"a barrier's change between two metals on one substrate": "an error of 0.44 eV, against a bar of 0.40 and 0.38 for predicting no change", "work of separation": "an error in a change of 1.04 J/m², against a bar of 0.45 and 0.54 for predicting no change"}}, "known_limit": "Against measurements of liquid metals on crystals with a gap, this method's works of separation did worse than predicting no change. They are those of ideal, clean faces, and can be many times the measured ones, above all on diamond, SiC and nitrides.", "warnings": ["Nothing tests how far the two crystals would react in time, or whether this interface could be grown. Other faces, endings or oxygen contents can give very different values."], "caution": "Some of these results are doubtful; see the notes after them.", "substrate": {"formula": "BaB2Se6", "space_group": "Cmce", "lattice_lengths_A": [11.283, 7.697, 10.299], "face": "(001)", "cells_in_the_ending": 1, "outer_planes_before_relaxing": "Se, Se₂ at 0.5 Å, BaB₂ at 1.4 Å, Se₂ at 2.4 Å", "on_the_relaxed_bare_face": "each element's outermost atom lies at a depth of 0.0 Å for Se, 1.4 Å for B and 1.7 Å for Ba", "hse06_gap_eV": 2.59, "r2scan_rvv10_gap_without_spin_orbit_coupling_eV": 1.95, "spin_orbit_coupling_included": true, "bare_ionisation_energy_eV": 6.03, "bare_electron_affinity_eV": 3.44}, "film": {"formula": "HfSi", "space_group": "Pnma", "lattice_lengths_A": [6.853, 3.761, 5.218], "face": "(001)", "cells_in_the_ending": 1, "outer_planes_before_relaxing": "HfSi, HfSi at 1.3 Å, HfSi at 2.6 Å", "on_the_relaxed_bare_face": "each element's outermost atom lies at a depth of 0.0 Å for Si and 0.1 Å for Hf", "note": "The lattice lengths are the unstrained crystal's, and the bare levels the strained film's.", "bare_work_function_eV": 3.8}, "fit": "5 cells of HfSi(001) on 3 of BaB₂Se₆(001), with [100] along [1-10], in 130.3 Å² and 208 atoms; the film is strained by +2.5% and −1.4% in the plane and −0.2% along its normal", "values": {"electron_barrier_eV": 1.12, "hole_barrier_eV": 1.47, "work_of_separation_J_per_m2": 1.26, "shortest_distance_across_A": 2.29, "interface_dipole_eV": -0.76}, "standard_errors": {}, "definitions": {"electron_barrier_eV": "The substrate's conduction edge less the Fermi level.", "hole_barrier_eV": "The Fermi level less the substrate's valence edge.", "work_of_separation_J_per_m2": "The energy to part the interface into two relaxed slabs, with the film still strained.", "shortest_distance_across_A": "The shortest distance between an atom of the substrate and one of the film.", "interface_dipole_eV": "How far joining raises the film's levels against the substrate's, from where a common vacuum level puts them."}, "search": ["the learned potential PET-MAD, with D3's dispersion, relaxed 32 placings, and has a work of separation of 1.28 J/m² for this one", "BaB₂Se₆ ends, before relaxing and in one cell of its face, in Se, Se₂ at 0.5 Å, BaB₂ at 1.4 Å, Se₂ at 2.4 Å", "HfSi ends, before relaxing and in one cell of its face, in HfSi, HfSi at 1.3 Å, HfSi at 2.6 Å"], "other_endings": [], "bonding": "shortest distance across 2.29 Å (Si–Se, the film's atom first); contacts within 1.17 times their covalent radii and 0.7 Å of both atoms' shortest: Si–Se 3.1 per nm² at 2.29–2.46 Å, Hf–Se 11.5 per nm² at 2.68–3.05 Å, Si–Ba 0.8 per nm² at 3.72 Å", "structure": {"cell_A": [[6.829, 0.0, 0.0], [0.646, 19.076, 0.0], [0.0, 0.0, 46.08]], "symbols": "Se Se Se Ba B B Se Se Se Se Se Se Ba B B Se Se Se Se Se Se Ba B B Se Se Se Se Se Se Ba B B Se Se Se Se Se Se Ba B B Se Se Se Se Se Se Ba B B Se Se Se Se Se Se Ba B B Se Se Se Se Se Se Ba B B Se Se Se Se Se Se Ba B B Se Se Se Se Se Se Ba B B Se Se Se Se Se Se Ba B B Se Se Se Se Se Se Ba B B Se Se Se Hf Si Si Hf Hf Si Si Hf Hf Si Si Hf Hf Si Si Hf Hf Si Si Hf Hf Si Si Hf Hf Si Si Hf Hf Si Si Hf Hf Si Si Hf Hf Si Si Hf Hf Si Si Hf Hf Si Si Hf Hf Si Si Hf Hf Si Si Hf Hf Si Si Hf Hf Si Si Hf Hf Si Si Hf Hf Si Si Hf Hf Si Si Hf Hf Si Si Hf Hf Si Si Hf Hf Si Si Hf Hf Si Si Hf Hf Si Si Hf Hf Si Si Hf", "substrate_atoms": 108, "positions_from_the_learned_potential_A": [[4.14, 3.94, 7.0], [3.72, 0.76, 7.36], [0.42, 3.17, 7.36], [6.81, 0.02, 8.73], [5.67, 3.95, 8.36], [3.57, 2.52, 8.36], [5.94, 5.74, 9.29], [1.8, 2.91, 9.28], [4.98, 2.71, 9.89], [2.93, 5.71, 12.12], [1.15, 2.51, 12.59], [6.57, 6.2, 12.59], [4.66, 3.18, 13.56], [1.43, 5.64, 13.56], [1.06, 0.72, 13.56], [1.34, 3.85, 14.54], [2.75, 0.15, 14.54], [6.39, 0.64, 15.0], [4.22, 3.82, 17.27], [3.51, 0.67, 17.74], [0.58, 3.33, 17.74], [0.0, 0.0, 18.71], [5.72, 3.9, 18.71], [3.6, 2.46, 18.71], [5.81, 5.69, 19.68], [1.91, 3.02, 19.68], [5.1, 2.54, 20.15], [2.82, 5.04, 23.14], [2.1, 1.4, 23.01], [6.49, 5.12, 23.35], [5.23, 2.23, 23.76], [1.27, 4.98, 24.56], [2.3, 18.9, 24.05], [1.49, 3.51, 25.99], [3.72, 17.9, 25.22], [0.22, 0.05, 25.63], [6.63, 10.3, 7.0], [6.21, 7.12, 7.36], [2.92, 9.53, 7.36], [2.47, 6.38, 8.73], [1.33, 10.31, 8.36], [6.06, 8.87, 8.36], [1.6, 12.1, 9.29], [4.29, 9.27, 9.28], [0.64, 9.07, 9.89], [5.42, 12.07, 12.12], [3.64, 8.86, 12.59], [2.23, 12.56, 12.59], [7.15, 9.54, 13.56], [3.92, 11.99, 13.56], [3.55, 7.08, 13.56], [3.84, 10.21, 14.54], [5.24, 6.51, 14.54], [2.05, 7.0, 15.0], [6.71, 10.18, 17.27], [6.0, 7.03, 17.74], [3.08, 9.69, 17.74], [2.49, 6.36, 18.71], [1.38, 10.26, 18.71], [6.09, 8.82, 18.71], [1.47, 12.04, 19.68], [4.4, 9.38, 19.68], [0.76, 8.89, 20.15], [4.47, 11.37, 22.86], [3.38, 8.3, 22.6], [1.17, 10.87, 23.1], [6.07, 8.76, 24.32], [2.96, 10.14, 23.55], [2.71, 6.89, 23.69], [3.07, 9.79, 25.61], [4.67, 5.64, 25.71], [1.65, 6.92, 25.39], [2.29, 16.66, 7.0], [1.87, 13.47, 7.36], [5.41, 15.89, 7.36], [4.96, 12.74, 8.73], [3.83, 16.67, 8.36], [1.72, 15.23, 8.36], [4.09, 18.46, 9.29], [6.78, 15.63, 9.28], [3.13, 15.42, 9.89], [1.09, 18.43, 12.12], [6.13, 15.22, 12.59], [4.72, 18.92, 12.59], [2.81, 15.9, 13.56], [6.42, 18.35, 13.56], [6.04, 13.44, 13.56], [6.33, 16.57, 14.54], [0.91, 12.87, 14.54], [4.54, 13.36, 15.0], [2.38, 16.54, 17.27], [1.67, 13.39, 17.74], [5.57, 16.05, 17.74], [4.98, 12.72, 18.71], [3.87, 16.62, 18.71], [1.76, 15.17, 18.71], [3.96, 18.4, 19.68], [6.89, 15.74, 19.68], [3.25, 15.25, 20.15], [1.39, 17.34, 23.01], [5.34, 14.47, 22.89], [5.39, 17.92, 23.5], [1.65, 13.93, 22.7], [6.96, 17.46, 24.62], [4.54, 13.06, 23.86], [6.67, 15.77, 25.85], [6.64, 12.01, 26.07], [3.37, 13.42, 25.46], [0.61, 7.62, 38.97], [2.33, 5.69, 39.08], [5.68, 5.7, 38.04], [3.81, 7.6, 37.85], [1.35, 5.71, 36.5], [6.32, 7.62, 36.48], [2.92, 7.62, 35.3], [4.78, 5.7, 35.26], [0.43, 7.61, 33.93], [2.29, 5.71, 33.86], [5.7, 5.71, 32.72], [3.85, 7.61, 32.65], [1.36, 5.72, 31.34], [6.33, 7.62, 31.28], [2.92, 7.63, 30.11], [4.73, 5.7, 30.12], [0.42, 7.69, 28.76], [2.25, 5.74, 28.74], [5.81, 5.78, 27.68], [3.74, 7.6, 27.38], [0.48, 3.81, 38.97], [2.2, 1.88, 39.08], [5.55, 1.89, 38.04], [3.68, 3.79, 37.85], [1.22, 1.89, 36.5], [6.19, 3.8, 36.48], [2.8, 3.8, 35.3], [4.65, 1.89, 35.26], [0.3, 3.8, 33.93], [2.16, 1.89, 33.86], [5.57, 1.89, 32.72], [3.72, 3.8, 32.65], [1.23, 1.88, 31.34], [6.23, 3.8, 31.24], [2.76, 3.8, 30.1], [4.62, 1.89, 30.11], [0.31, 3.73, 28.6], [2.16, 1.86, 28.71], [5.44, 1.95, 27.51], [3.69, 3.9, 27.49], [1.0, 19.07, 38.97], [2.72, 17.14, 39.08], [6.06, 17.15, 38.04], [4.19, 19.05, 37.85], [1.74, 17.15, 36.5], [6.71, 19.06, 36.48], [3.31, 19.06, 35.3], [5.16, 17.15, 35.26], [0.82, 19.06, 33.93], [2.67, 17.15, 33.86], [6.09, 17.15, 32.72], [4.23, 19.06, 32.65], [1.76, 17.14, 31.32], [6.74, 19.05, 31.24], [3.29, 19.04, 30.11], [5.15, 17.13, 30.08], [0.15, 0.05, 28.6], [2.66, 17.18, 28.62], [6.07, 17.24, 27.59], [3.62, 0.02, 27.53], [0.87, 15.25, 38.97], [2.59, 13.32, 39.08], [5.93, 13.33, 38.04], [4.06, 15.23, 37.85], [1.61, 13.34, 36.5], [6.58, 15.25, 36.48], [3.18, 15.25, 35.3], [5.03, 13.33, 35.26], [0.69, 15.24, 33.93], [2.55, 13.34, 33.86], [5.96, 13.34, 32.72], [4.1, 15.24, 32.65], [1.63, 13.35, 31.32], [6.6, 15.24, 31.27], [3.18, 15.25, 30.05], [5.01, 13.31, 30.09], [0.69, 15.33, 28.71], [2.5, 13.36, 28.63], [5.99, 13.45, 27.67], [4.15, 15.32, 27.33], [0.74, 11.44, 38.97], [2.46, 9.51, 39.08], [5.81, 9.52, 38.04], [3.94, 11.42, 37.85], [1.48, 9.52, 36.5], [6.45, 11.43, 36.48], [3.05, 11.43, 35.3], [4.91, 9.52, 35.26], [0.56, 11.43, 33.93], [2.42, 9.52, 33.86], [5.83, 9.52, 32.72], [3.98, 11.43, 32.65], [1.49, 9.52, 31.35], [6.49, 11.44, 31.28], [3.01, 11.45, 30.07], [4.86, 9.55, 30.13], [0.49, 11.37, 28.69], [2.41, 9.54, 28.7], [5.74, 9.41, 27.66], [4.07, 11.5, 27.37]], "relaxed_positions_A": [[4.14, 3.94, 7.0], [3.72, 0.76, 7.36], [0.42, 3.17, 7.36], [6.81, 0.02, 8.73], [5.67, 3.95, 8.36], [3.57, 2.52, 8.36], [5.94, 5.74, 9.29], [1.8, 2.91, 9.28], [4.98, 2.71, 9.89], [2.93, 5.71, 12.12], [1.15, 2.51, 12.59], [6.57, 6.2, 12.59], [4.66, 3.18, 13.56], [1.43, 5.64, 13.56], [1.06, 0.72, 13.56], [1.34, 3.85, 14.54], [2.75, 0.15, 14.54], [6.39, 0.64, 15.0], [4.22, 3.82, 17.27], [3.51, 0.67, 17.74], [0.58, 3.33, 17.74], [0.0, 0.0, 18.71], [5.72, 3.9, 18.71], [3.6, 2.46, 18.71], [5.81, 5.69, 19.68], [1.91, 3.02, 19.68], [5.1, 2.54, 20.15], [2.86, 5.06, 23.2], [2.12, 1.4, 23.01], [6.55, 5.01, 23.23], [5.27, 2.19, 23.85], [1.25, 4.99, 24.55], [2.36, 18.89, 24.05], [1.48, 3.53, 25.99], [3.79, 17.91, 25.19], [0.27, 0.0, 25.62], [6.63, 10.3, 7.0], [6.21, 7.12, 7.36], [2.92, 9.53, 7.36], [2.47, 6.38, 8.73], [1.33, 10.31, 8.36], [6.06, 8.87, 8.36], [1.6, 12.1, 9.29], [4.29, 9.27, 9.28], [0.64, 9.07, 9.89], [5.42, 12.07, 12.12], [3.64, 8.86, 12.59], [2.23, 12.56, 12.59], [7.15, 9.54, 13.56], [3.92, 11.99, 13.56], [3.55, 7.08, 13.56], [3.84, 10.21, 14.54], [5.24, 6.51, 14.54], [2.05, 7.0, 15.0], [6.71, 10.18, 17.27], [6.0, 7.03, 17.74], [3.08, 9.69, 17.74], [2.49, 6.36, 18.71], [1.38, 10.26, 18.71], [6.09, 8.82, 18.71], [1.47, 12.04, 19.68], [4.4, 9.38, 19.68], [0.76, 8.89, 20.15], [4.29, 11.37, 22.76], [3.05, 8.32, 22.55], [1.04, 10.92, 23.4], [6.12, 8.32, 23.57], [2.84, 10.13, 23.6], [2.65, 6.89, 23.77], [3.63, 9.67, 25.5], [4.69, 5.64, 25.71], [1.55, 6.97, 25.43], [2.29, 16.66, 7.0], [1.87, 13.47, 7.36], [5.41, 15.89, 7.36], [4.96, 12.74, 8.73], [3.83, 16.67, 8.36], [1.72, 15.23, 8.36], [4.09, 18.46, 9.29], [6.78, 15.63, 9.28], [3.13, 15.42, 9.89], [1.09, 18.43, 12.12], [6.13, 15.22, 12.59], [4.72, 18.92, 12.59], [2.81, 15.9, 13.56], [6.42, 18.35, 13.56], [6.04, 13.44, 13.56], [6.33, 16.57, 14.54], [0.91, 12.87, 14.54], [4.54, 13.36, 15.0], [2.38, 16.54, 17.27], [1.67, 13.39, 17.74], [5.57, 16.05, 17.74], [4.98, 12.72, 18.71], [3.87, 16.62, 18.71], [1.76, 15.17, 18.71], [3.96, 18.4, 19.68], [6.89, 15.74, 19.68], [3.25, 15.25, 20.15], [1.48, 17.28, 23.02], [5.41, 14.39, 22.95], [5.46, 17.9, 23.46], [1.73, 13.93, 22.71], [7.01, 17.43, 24.6], [4.52, 12.98, 23.85], [6.67, 15.75, 25.87], [6.6, 11.49, 26.26], [3.38, 13.34, 25.48], [0.63, 7.64, 39.02], [2.36, 5.71, 39.14], [5.7, 5.72, 38.09], [3.83, 7.62, 37.9], [1.37, 5.72, 36.55], [6.34, 7.63, 36.53], [2.95, 7.63, 35.35], [4.8, 5.72, 35.31], [0.45, 7.63, 33.98], [2.31, 5.73, 33.92], [5.73, 5.72, 32.77], [3.87, 7.63, 32.7], [1.4, 5.75, 31.37], [6.36, 7.64, 31.3], [2.95, 7.67, 30.13], [4.75, 5.74, 30.14], [0.43, 7.7, 28.78], [2.29, 5.79, 28.73], [5.82, 5.77, 27.69], [3.82, 7.63, 27.35], [0.5, 3.82, 39.02], [2.23, 1.9, 39.14], [5.57, 1.91, 38.09], [3.7, 3.81, 37.9], [1.24, 1.91, 36.55], [6.22, 3.82, 36.53], [2.82, 3.82, 35.35], [4.67, 1.91, 35.31], [0.32, 3.82, 33.98], [2.18, 1.91, 33.92], [5.6, 1.91, 32.77], [3.74, 3.82, 32.7], [1.26, 1.9, 31.37], [6.26, 3.83, 31.26], [2.79, 3.83, 30.14], [4.64, 1.91, 30.16], [0.35, 3.77, 28.64], [2.2, 1.87, 28.73], [5.48, 1.97, 27.55], [3.71, 3.91, 27.53], [1.02, 19.08, 39.02], [2.74, 17.16, 39.14], [6.09, 17.17, 38.09], [4.22, 19.07, 37.9], [1.76, 17.17, 36.55], [6.73, 19.08, 36.53], [3.33, 19.08, 35.35], [5.19, 17.17, 35.31], [0.84, 19.08, 33.98], [2.7, 17.17, 33.92], [6.11, 17.17, 32.77], [4.26, 19.08, 32.7], [1.79, 17.16, 31.36], [6.76, 19.07, 31.27], [3.32, 19.05, 30.15], [5.17, 17.13, 30.11], [0.17, 0.04, 28.65], [2.69, 17.16, 28.63], [6.11, 17.22, 27.62], [3.67, 0.04, 27.52], [0.89, 15.27, 39.02], [2.61, 13.34, 39.14], [5.96, 13.35, 38.09], [4.09, 15.25, 37.9], [1.63, 13.35, 36.55], [6.6, 15.26, 36.53], [3.21, 15.26, 35.35], [5.06, 13.35, 35.31], [0.71, 15.26, 33.98], [2.57, 13.36, 33.92], [5.98, 13.36, 32.77], [4.13, 15.26, 32.7], [1.66, 13.36, 31.38], [6.63, 15.26, 31.3], [3.2, 15.25, 30.11], [5.02, 13.33, 30.15], [0.68, 15.29, 28.76], [2.52, 13.38, 28.64], [6.01, 13.37, 27.7], [4.21, 15.24, 27.36], [0.76, 11.45, 39.02], [2.49, 9.53, 39.14], [5.83, 9.54, 38.09], [3.96, 11.44, 37.9], [1.5, 9.54, 36.55], [6.47, 11.45, 36.53], [3.08, 11.45, 35.35], [4.93, 9.54, 35.31], [0.58, 11.45, 33.98], [2.44, 9.54, 33.92], [5.85, 9.54, 32.77], [4.0, 11.45, 32.7], [1.53, 9.54, 31.37], [6.5, 11.45, 31.35], [3.07, 11.47, 30.15], [4.92, 9.58, 30.11], [0.55, 11.46, 28.88], [2.41, 9.57, 28.67], [5.89, 9.54, 27.58], [4.01, 11.49, 27.44]], "largest_force_eV_per_A": 0.074}, "notes_on_the_results": {"warnings": ["The joined cell has rearranged, moving an atom of Ba in BaB₂Se₆ by 2.5 Å, and another search could end elsewhere.", "The crystals have begun to react or mix, and the values include that. These atoms have lost at least half of their shortest bonds to their own crystal, and are bonded to the other: 2 Se of BaB₂Se₆ (from B to Si) and 1 Se of BaB₂Se₆ (from B to Hf)."]}, "run_times": ["structure search with the learned potential PET-MAD and D3 (208 atoms): 515 s on 16 vCPUs (AMD EPYC).", "r²SCAN+rVV10 potentials and edges of a bulk crystal in our DFT code (18 atoms): 7 s on 16 vCPUs (AMD EPYC).", "HSE06 band edges of a bulk crystal in our DFT code (18 atoms): 23 s on 16 vCPUs (Intel Xeon).", "r²SCAN+rVV10 relaxation of a slab in our DFT code, 4 runs (100 to 208 atoms): 297 to 4,510 s each on 16 vCPUs (AMD EPYC).", "r²SCAN+rVV10 single point of a slab in our DFT code (208 atoms): 620 s on 60 vCPUs (Intel Xeon).", "r²SCAN+rVV10 single point of a slab in our DFT code, 2 runs (100 to 108 atoms): 157 to 194 s each on 16 vCPUs (AMD EPYC)."]}